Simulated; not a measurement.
{"formula": "Ra2Si5N8", "space_group": "Pmn2_1", "property": "Bader charges", "method": {"name": "r²SCAN, with Bader's analysis of the density", "program": "our DFT code", "known_error": "In our tests on over 100 crystals, our DFT code's and VASP's mean charges of an element differed by 0.01 e in the median, and by about 0.3 e at most, in perchlorates, where our DFT code's match a calculation with all the electrons."}, "notes": ["Sites are numbered by element in the order of the structure's list, and are given only where an element's atoms differ by 0.05 e or more.", "A Bader charge is not an oxidation state: in a salt it's usually smaller, and in an alloy it also counts how the atoms share the space.", "Our own script averages the atoms' charges, and gives any maximum of the density on a bond between two like atoms of a non-metal or metalloid to those atoms.", "The values leave out spin–orbit coupling.", "The remaining notes are on the crystal's structure and ground state.", "Nearly all the compounds of Ra from which the hull is built are copies of like elements' compounds, so a missing competing phase is likelier than usual.", "The gap in r²SCAN is typically 20 to 30% too narrow, by our tests."], "structure": {"cell": {"a": 5.835, "b": 7.031, "c": 9.448}, "sites": [["Ra", "2a", 0, 0.1208, 0], ["Ra", "2a", 0, 0.1483, 0.3683], ["Si", "2a", 0, 0.5806, 0.9057], ["Si", "2a", 0, 0.6007, 0.4719], ["Si", "2a", 0, 0.9482, 0.6892], ["Si", "4b", 0.2501, 0.3372, 0.6886], ["N", "2a", 0, 0.4272, 0.6049], ["N", "2a", 0, 0.5853, 0.096], ["N", "2a", 0, 0.7983, 0.8343], ["N", "2a", 0, 0.8227, 0.5335], ["N", "4b", 0.234, 0.0978, 0.6971], ["N", "4b", 0.2459, 0.5535, 0.361]], "relaxed_in": "r²SCAN", "starting_structure": "a guess, made by putting other elements into another crystal's structure, with its cell estimated from like compounds, by learned potentials and a fit to DFT's volumes"}, "values": {"mean_charges_e": {"Ra": 1.51, "Si": 3.16, "N": -2.36}, "charges_of_unlike_sites_e": {"N1": -2.4, "N2": -2.39, "N3": -2.33, "N4": -2.33, "N5": -2.31, "N6": -2.38}, "mean_basin_volumes_Å3": {"Ra": 24.8, "Si": 3.3, "N": 15.9}}, "ground_state": {"method": "r²SCAN", "program": "our DFT code", "energy_above_hull_meV_per_atom": 13, "magnetic_order": "none"}, "run_times": {"this_property": ["Our DFT code, r²SCAN single point with Bader charges (30 atoms, 96 k-points): 30 s on 16 vCPUs (Intel Xeon)."]}}